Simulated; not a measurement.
{"material": "Pm-3m CuAu₃(111) on Pn-3m SiC₂N₄(111)", "family": "metals on semiconductors and insulators", "design": {"substrate": "SiC2N4", "film": "CuAu3", "fit": 1}, "method": "One abrupt interface between two stoichiometric slabs in vacuum, at 0 K, with the film strained to the substrate. Indices are on the axes of each space group's standard setting. Each crystal was relaxed beforehand in r²SCAN+rVV10 in VASP. The learned potential PET-MAD ranked its faces and endings, and with D3 chose the arrangement, and but for magnetic metals and some other magnets set the film's thinning and inner displacements and each slab's far face, which DFT holds as they are. r²SCAN+rVV10 in our DFT code (PAW, 480 eV, dipole correction) relaxed up to 6 Å on each side of the interface, and the same atoms of each slab alone, for up to three pairs of endings. The values are those of the pair with the highest work of separation less the cost of its two cuts, which is the potential's less what the bare slabs gain in DFT. Band edges are those of the unstrained bulk crystals in HSE06, plus any spin–orbit shift from r²SCAN in VASP, lined up by the atoms' potentials in each slab's middle, and followed to the interface along any field there.", "check_against_measurements": {"summary": "The barriers were compared with published measurements on 249 pairs, whatever face was measured and with a pair's two barriers related by its measured gap, and were 0.45 eV off for electrons and 0.53 for holes (root mean square), with the largest misses on wide gaps. Their differences between two substrates under one metal beat predicting none, though for electrons only narrowly without the gaps of over 5 eV, but those between two metals on one substrate didn't: they were 0.44 eV off against 0.38, though 70% of those measured at 0.2 eV or more had the right sign. The works were compared with those of 62 pairs, mostly from liquid drops on ceramics or glass and then raised by 28% (the median by which the solid metals' calculated surface energies exceed their liquids' measured surface tensions), and were 0.76 J/m² too high on average, most of all on nitrides, SiC and diamond, and their differences were worse than predicting none (1.04 against 0.54 J/m²). The dipole is unchecked. Where two metals' barriers were calculated to differ by 0.65 eV or more, the measured difference was typically a third of that, so a ranking of metals is the calculation's, and may not hold in real contacts. The 25 electron barriers that were calculated at 0.6 eV or less, with 1.5 eV or more for holes, were 0.5 eV too low on average. About a fifth of the library was added after this comparison: most of its magnets, ordered alloys and semimetals, every crystal of over 24 atoms, and those with Pr, Nd or a noble gas. Eleven electron barriers with those metals, seven of them Cr's, were then 0.77 eV off, or 0.43 without Cr on BN, which was 2.2 eV too low. Three more were stopped unfinished.", "properties": {"electron barrier": {"bar": "missed, with an error in a change of substrate of 0.63 eV, against a bar of 0.40 and 1.31 for predicting no change", "least_change_taken_as_resolved": "0.65 eV"}, "hole barrier": {"bar": "missed, with an error in a change of substrate of 0.80 eV, against a bar of 0.40 and 1.71 for predicting no change", "least_change_taken_as_resolved": "0.8 eV"}}, "failed": {"a barrier's change between two metals on one substrate": "an error of 0.44 eV, against a bar of 0.40 and 0.38 for predicting no change", "work of separation": "an error in a change of 1.04 J/m², against a bar of 0.45 and 0.54 for predicting no change"}}, "warnings": ["Nothing tests how far the two crystals would react in time, or whether this interface could be grown. Other faces, endings or oxygen contents can give very different values."], "caution": "Some of these results are doubtful; see the notes after them.", "substrate": {"formula": "SiC2N4", "space_group": "Pn-3m", "lattice_lengths_A": [6.639, 6.639, 6.639], "face": "(111)", "cells_in_the_ending": 1, "outer_planes_before_relaxing": "SiN, N₃ at 0.8 Å, C₄ at 1.2 Å, N₃ at 1.6 Å", "on_the_relaxed_bare_face": "each element's outermost atom lies at a depth of 0.0 Å for N, 0.7 Å for C and 0.9 Å for Si", "hse06_gap_eV": 5.56, "r2scan_rvv10_gap_without_spin_orbit_coupling_eV": 4.79, "spin_orbit_coupling_included": false, "bare_ionisation_energy_eV": 7.38, "bare_electron_affinity_eV": 1.81}, "film": {"formula": "CuAu3", "space_group": "Pm-3m", "lattice_lengths_A": [3.999, 3.999, 3.999], "face": "(111)", "cells_in_the_ending": 1, "outer_planes_before_relaxing": "CuAu₃, CuAu₃ at 2.3 Å", "on_the_relaxed_bare_face": "each element's outermost atom lies at a depth of 0.0 Å for Au and 0.2 Å for Cu", "note": "The lattice lengths are the unstrained crystal's, and the bare levels the strained film's.", "bare_work_function_eV": 5.34}, "fit": "3 cells of CuAu₃(111) on 1 of SiC₂N₄(111), with [11-2] along [10-1], in 76.4 Å² and 130 atoms; the film is strained by −4.1% and −4.1% in the plane and +4.9% along its normal", "values": {"electron_barrier_eV": 3.63, "hole_barrier_eV": 1.93, "work_of_separation_J_per_m2": 0.59, "shortest_distance_across_A": 1.87, "interface_dipole_eV": -0.11}, "standard_errors": {}, "definitions": {"electron_barrier_eV": "The substrate's conduction edge less the Fermi level.", "hole_barrier_eV": "The Fermi level less the substrate's valence edge.", "work_of_separation_J_per_m2": "The energy to part the interface into two relaxed slabs, with the film still strained.", "shortest_distance_across_A": "The shortest distance between an atom of the substrate and one of the film.", "interface_dipole_eV": "How far joining raises the film's levels against the substrate's, from where a common vacuum level puts them."}, "search": ["the learned potential PET-MAD, with D3's dispersion, relaxed 32 placings, and has a work of separation of 0.51 J/m² for this one", "SiC₂N₄ ends, before relaxing and in one cell of its face, in SiN, N₃ at 0.8 Å, C₄ at 1.2 Å, N₃ at 1.6 Å", "CuAu₃ ends, before relaxing and in one cell of its face, in CuAu₃, CuAu₃ at 2.3 Å"], "other_endings": [], "bonding": "shortest distance across 1.87 Å (Cu–N, the film's atom first); contacts within 1.17 times their covalent radii and 0.7 Å of both atoms' shortest: Cu–N 1.3 per nm² at 1.87 Å, Au–Si 1.3 per nm² at 2.36 Å", "structure": {"cell_A": [[9.39, 0.0, 0.0], [-4.695, 8.132, 0.0], [0.0, 0.0, 43.2]], "symbols": "N Si N N N C C C C N N N Si N N Si N N N C C C C N N N Si N N Si N N N C C C C N N N Si N N Si N N N C C C C N N N Si N N Si N N N C C C C N N N Si N Cu Au Au Au Cu Au Au Au Cu Au Au Au Cu Au Au Au Cu Au Au Au Cu Au Au Au Cu Au Au Au Cu Au Au Au Cu Au Au Au Cu Au Au Au Cu Au Au Au Cu Au Au Au Cu Au Au Au Cu Au Au Au Cu Au Au Au", "substrate_atoms": 70, "positions_from_the_learned_potential_A": [[8.86, 0.62, 7.14], [-0.16, 5.29, 8.55], [1.47, 5.18, 8.52], [-1.08, 3.93, 8.33], [-0.88, 6.76, 8.55], [9.13, 0.3, 8.26], [2.37, 4.34, 8.62], [7.15, 3.52, 8.42], [-0.58, 7.96, 8.66], [3.31, 3.6, 8.67], [6.02, 3.11, 8.45], [4.3, 0.99, 8.77], [4.57, 2.59, 9.23], [-4.64, 8.08, 9.43], [4.73, 2.71, 10.87], [-4.69, 8.13, 11.05], [-3.33, 7.33, 11.69], [3.33, 7.34, 11.7], [0.01, 1.57, 11.73], [4.69, 2.71, 12.09], [-2.35, 6.78, 12.09], [2.35, 6.78, 12.09], [-0.0, 2.71, 12.09], [-1.37, 6.21, 12.49], [1.37, 6.21, 12.49], [-0.0, 3.84, 12.49], [0.0, 5.42, 13.04], [4.69, 2.71, 13.29], [0.0, 5.42, 14.72], [4.69, 2.71, 14.96], [6.06, 1.92, 15.52], [3.33, 1.92, 15.52], [4.69, 4.29, 15.52], [0.0, 5.42, 15.92], [7.04, 1.36, 15.92], [2.35, 1.36, 15.92], [4.69, 5.42, 15.92], [8.02, 0.79, 16.32], [1.37, 0.79, 16.32], [4.69, 6.55, 16.32], [0.0, 0.0, 16.88], [0.0, 5.42, 17.12], [0.0, 0.0, 18.55], [-0.0, 5.42, 18.79], [1.37, 4.63, 19.35], [-1.37, 4.63, 19.35], [0.0, 7.0, 19.35], [0.0, 0.0, 19.75], [2.35, 4.07, 19.75], [-2.35, 4.07, 19.75], [4.69, -0.0, 19.75], [3.32, 3.5, 20.17], [6.06, 3.49, 20.14], [4.67, 1.12, 20.17], [4.69, 2.71, 20.74], [9.36, 0.03, 20.95], [4.67, 2.75, 22.43], [4.9, 7.6, 22.5], [-3.19, 6.55, 22.64], [3.51, 6.76, 23.0], [0.46, 0.85, 23.47], [5.44, 2.91, 23.37], [-2.09, 6.08, 22.78], [2.53, 6.2, 23.39], [0.42, 2.05, 23.29], [-0.98, 5.6, 22.87], [1.58, 5.67, 23.94], [0.43, 3.25, 23.15], [0.12, 4.77, 23.85], [6.18, 3.07, 24.31], [0.1, 3.13, 35.81], [-2.25, 7.2, 36.06], [-2.25, 4.47, 36.06], [0.11, 5.83, 36.05], [1.67, 5.83, 33.54], [-0.68, 4.48, 33.52], [-0.68, 7.18, 33.52], [1.67, 3.12, 33.52], [-1.46, 5.83, 31.1], [0.89, 1.77, 31.1], [0.89, 4.48, 31.1], [-1.46, 3.12, 31.1], [0.1, 3.11, 28.71], [-2.24, 7.15, 28.69], [-2.23, 4.43, 28.54], [0.09, 5.81, 28.64], [1.65, 5.9, 26.26], [-0.7, 4.56, 26.07], [-0.72, 1.83, 26.33], [1.61, 3.15, 26.28], [4.8, 5.84, 35.81], [7.14, 1.78, 36.06], [2.45, 7.18, 36.06], [0.11, 0.41, 36.05], [1.67, 0.41, 33.54], [4.01, 7.19, 33.52], [-0.68, 1.76, 33.52], [-3.02, 5.83, 33.52], [7.93, 0.41, 31.1], [5.58, 4.48, 31.1], [-3.81, 7.19, 31.1], [3.23, 5.83, 31.1], [4.8, 5.82, 28.66], [7.13, 1.74, 28.71], [2.43, 7.17, 28.68], [0.1, 0.39, 28.72], [1.62, 0.46, 26.37], [3.99, 7.25, 26.25], [3.97, 4.54, 26.24], [-3.09, 5.92, 26.17], [4.8, 0.42, 35.81], [2.45, 4.49, 36.06], [2.45, 1.76, 36.06], [4.81, 3.12, 36.05], [6.36, 3.12, 33.54], [4.01, 1.77, 33.52], [4.01, 4.47, 33.52], [6.37, 0.41, 33.52], [3.23, 3.12, 31.1], [0.89, 7.19, 31.1], [5.58, 1.77, 31.1], [3.23, 0.41, 31.1], [4.78, 0.4, 28.65], [2.45, 4.47, 28.7], [2.46, 1.75, 28.7], [4.8, 3.12, 28.65], [6.29, 3.17, 26.18], [3.94, 1.79, 26.17], [-0.74, 7.26, 26.14], [6.3, 0.44, 26.24]], "relaxed_positions_A": [[8.86, 0.62, 7.14], [-0.16, 5.29, 8.55], [1.47, 5.18, 8.52], [-1.08, 3.93, 8.33], [-0.88, 6.76, 8.55], [9.13, 0.3, 8.26], [2.37, 4.34, 8.62], [7.15, 3.52, 8.42], [-0.58, 7.96, 8.66], [3.31, 3.6, 8.67], [6.02, 3.11, 8.45], [4.3, 0.99, 8.77], [4.57, 2.59, 9.23], [-4.64, 8.08, 9.43], [4.73, 2.71, 10.87], [-4.69, 8.13, 11.05], [-3.33, 7.33, 11.69], [3.33, 7.34, 11.7], [0.01, 1.57, 11.73], [4.69, 2.71, 12.09], [-2.35, 6.78, 12.09], [2.35, 6.78, 12.09], [0.0, 2.71, 12.09], [-1.37, 6.21, 12.49], [1.37, 6.21, 12.49], [0.0, 3.84, 12.49], [0.0, 5.42, 13.04], [4.69, 2.71, 13.29], [0.0, 5.42, 14.72], [4.69, 2.71, 14.96], [6.06, 1.92, 15.52], [3.33, 1.92, 15.52], [4.69, 4.29, 15.52], [0.0, 5.42, 15.92], [7.04, 1.36, 15.92], [2.35, 1.36, 15.92], [4.69, 5.42, 15.92], [8.02, 0.79, 16.32], [1.37, 0.79, 16.32], [4.69, 6.55, 16.32], [0.0, 0.0, 16.88], [0.0, 5.42, 17.12], [0.0, 0.0, 18.55], [0.0, 5.42, 18.79], [1.37, 4.63, 19.35], [-1.37, 4.63, 19.35], [0.0, 7.0, 19.35], [0.0, 0.0, 19.75], [2.35, 4.07, 19.75], [-2.35, 4.07, 19.75], [4.69, 0.0, 19.75], [3.32, 3.5, 20.15], [6.06, 3.5, 20.14], [4.69, 1.13, 20.14], [4.69, 2.71, 20.74], [9.37, 0.03, 20.95], [4.67, 2.72, 22.41], [4.89, 7.7, 22.55], [-3.29, 6.54, 22.69], [3.44, 7.06, 23.13], [0.62, 0.97, 23.43], [5.43, 2.87, 23.37], [-2.17, 6.09, 22.75], [2.46, 6.42, 23.38], [0.53, 2.17, 23.23], [-1.07, 5.59, 22.77], [1.48, 5.82, 23.78], [0.5, 3.36, 23.07], [0.08, 4.85, 23.78], [6.16, 3.01, 24.31], [0.07, 3.06, 35.82], [-2.28, 7.13, 36.07], [-2.28, 4.4, 36.07], [0.08, 5.76, 36.07], [1.64, 5.76, 33.56], [-0.71, 4.41, 33.54], [-0.71, 7.11, 33.54], [1.65, 3.05, 33.54], [-1.49, 5.76, 31.11], [0.86, 1.7, 31.11], [0.86, 4.41, 31.11], [-1.49, 3.05, 31.11], [0.11, 3.06, 28.77], [-2.24, 7.08, 28.74], [-2.22, 4.36, 28.45], [0.1, 5.74, 28.67], [1.65, 5.97, 26.35], [-0.69, 4.63, 26.0], [-0.7, 1.92, 26.42], [1.63, 3.24, 26.3], [4.77, 5.77, 35.82], [7.11, 1.7, 36.07], [2.42, 7.11, 36.07], [0.08, 0.34, 36.07], [1.64, 0.34, 33.56], [3.98, 7.12, 33.54], [-0.71, 1.69, 33.54], [-3.05, 5.76, 33.54], [7.9, 0.34, 31.11], [5.55, 4.41, 31.11], [-3.84, 7.12, 31.11], [3.2, 5.76, 31.11], [4.83, 5.76, 28.72], [7.14, 1.69, 28.78], [2.44, 7.11, 28.7], [0.11, 0.33, 28.72], [1.63, 0.54, 26.37], [3.99, 7.33, 26.24], [3.99, 4.63, 26.31], [-3.08, 6.0, 26.16], [4.77, 0.35, 35.82], [2.42, 4.42, 36.07], [2.42, 1.69, 36.07], [4.78, 3.05, 36.07], [6.33, 3.05, 33.56], [3.98, 1.7, 33.54], [3.98, 4.4, 33.54], [6.34, 0.34, 33.54], [3.2, 3.05, 31.11], [0.86, 7.12, 31.11], [5.55, 1.7, 31.11], [3.2, 0.34, 31.11], [4.79, 0.34, 28.71], [2.46, 4.41, 28.75], [2.47, 1.69, 28.72], [4.82, 3.07, 28.69], [6.31, 3.25, 26.16], [3.95, 1.87, 26.23], [-0.73, 7.34, 26.26], [6.3, 0.52, 26.33]], "largest_force_eV_per_A": 0.219}, "notes_on_the_results": {"known_limit": "Against measurements of liquid metals on crystals with a gap, this method's works of separation did worse than predicting no change. They are those of ideal, clean faces, and can be many times the measured ones, above all on diamond, SiC and nitrides. ", "warnings": ["The slab of SiC₂N₄ carries a field, by which its levels are put 0.31 eV higher at the interface than in its middle. The values are less sure for that.", "Alone, the slab of SiC₂N₄ has states deep in its gap, as a face that isn't fully reconstructed does. Its bare levels, the dipole and the work may therefore be far from a real surface's, and so may the line-up where the crystals hardly bond.", "The joined cell has rearranged, moving an atom of N in SiC₂N₄ by 1.6 Å, and another search could end elsewhere.", "Alone, the slab of SiC₂N₄ has rearranged, moving an atom of N by 2.8 Å. Its bare levels are that slab's, and the work is measured against it."]}, "run_times": ["structure search with the learned potential PET-MAD and D3 (130 atoms): 541 s on 16 vCPUs (AMD EPYC).", "r²SCAN+rVV10 potentials and edges of a bulk crystal in our DFT code (14 atoms): 5 s on 16 vCPUs (AMD EPYC).", "HSE06 band edges of a bulk crystal in our DFT code (14 atoms): 7 s on 16 vCPUs (AMD EPYC).", "r²SCAN+rVV10 relaxation of a slab in our DFT code, 3 runs (60 to 130 atoms): 58 to 1,723 s each on 16 vCPUs (AMD EPYC, Intel Xeon).", "r²SCAN+rVV10 single point of a slab in our DFT code, 3 runs (60 to 130 atoms): 44 to 425 s each on 16 vCPUs (AMD EPYC, Intel Xeon)."]}